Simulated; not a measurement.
{"property": "nucleation of a metal on a surface: a small cluster, flat against heaped", "metal": "Mn", "atoms": 4, "substrate": "β-Si₃N₄(10-10) with 4.5 NH₂ and 4.5 NH per nm²", "series": ["Mn clusters on β-Si₃N₄(10-10) with 4.5 NH₂ and 4.5 NH per nm², by the number of atoms", "Clusters of 4 atoms on β-Si₃N₄(10-10) with 4.5 NH₂ and 4.5 NH per nm², by the metal", "Clusters of 4 Mn atoms, by the substrate"], "slab": "The slab was cut from the bulk crystal, with six planes of Si. Its lowest layers are held at the bulk's places, and their cut bonds are capped with H. Its top was annealed with the learned potential PET-MAD-S 1.6, and r²SCAN+rVV10 then chose among several forms. Its cell has 120 atoms.", "method": "Plane-wave PAW DFT, with a dipole correction, a 2×2 k-mesh and 0.03 eV of Gaussian smearing, from which the energies are extrapolated to none. r²SCAN+rVV10 (cutoff 510 eV) chose the structures. PBEsol (510 eV) and rev-vdW-DF2 (510 eV) relaxed those again wherever they give a value, with no wider search. All are on r²SCAN+rVV10's lattice. HSE06+D3(BJ) (510 eV) gives single points on r²SCAN+rVV10's structures. In the DFT code each final energy had a search for lower electronic states with collinear spins, which doesn't try every magnetic order. There is no spin–orbit, zero-point or thermal term, and no vibrations were calculated. The free atom is in each method's lowest state, which needn't be the real atom's.", "search": "The learned potentials PET-MAD-S v1.6.0 and PET-OMat-S v1.0.0 (with D3) and a third one relaxed 450 random, grown and altered starts, and any that split or came within 4.3 Å of its periodic image was dropped. r²SCAN+rVV10 at 450 eV on a 1×1 k-mesh shifted off Γ began to relax 19 of their low structures, and went on with 5, of which 3 had the full settings. A potential also chose some of the relaxations' steps, but every structure here ends on DFT's own forces (at most 0.06 eV/Å, or 0.08 in the other relaxed methods).", "definitions": "A cluster is heaped if an atom sits on top of others, or stands over 1.2 Å above one and clearly further from the slab, so an upright one counts. Any other is called flat, and can be tilted, puckered or even three-dimensional. Either may be a saddle. One under which a bond of the slab has parted counts apart, as reacted. Reactions, alloying and defects weren't searched for. But for their difference, the energies are of the lower of flat and heaped, and a positive binding is a gain.", "known_errors": "This method missed our own marks against measurements. In r²SCAN+rVV10, dimers' binding on metals had a median error of 47% (0.09 eV; always guessing the measured median gives 34%), too strong in 6 of 14, with the right sign in 10 of 11 changes over 0.1 eV. Lone atoms' binding, nearly all on metals, had a median error of 26% (0.53 eV; always guessing the measured median gives 15%), too strong in 21 of 26, with the right sign in 48 of 62 changes over 0.1 eV. Whether the flat cluster of six is the lower gave the observed wetting in 50 of 59 pairs, and wrongly said 'wets' in 9 and 'does not wet' in 0, while guessing that metals alone are wetted gets 50. No nitride, silica or passivated face was among these. A search of twice the effort from another seed, on 25 random pairs of this sort, ended over 0.1 eV lower for 8 of 129 structures and as much higher for 1 (by at most 1.2 eV, or 11% of that one's binding against free atoms). It found 6 forms that the first hadn't, and missed 3. With a denser mesh (and a metal one layer thicker) or a wider sheet, the binding per atom of 12 clusters of four against free atoms moved by at most 0.09 eV (2%). Heaped less flat moved by at most 0.11 eV (10% of its mean size), but for one case whose new search missed the lowest heap, by 2.0 eV.", "doubts": ["Some of these results are doubtful; see the notes after them."], "note": "Its flat form's atoms differ in height by 0.9 Å, so that form isn't a level layer.", "energies_eV": {"heaped less flat, for the whole cluster (positive if flat is lower)": {"r²SCAN+rVV10": -0.33, "PBEsol": -0.29, "rev-vdW-DF2": -0.36, "HSE06+D3(BJ)": -0.27}, "binding per atom, against lone adatoms": {"r²SCAN+rVV10": 0.93, "PBEsol": 1.18, "rev-vdW-DF2": 0.94, "HSE06+D3(BJ)": 0.64}, "binding of the last atom, against a lone adatom": {"r²SCAN+rVV10": 1.7, "PBEsol": 1.72, "rev-vdW-DF2": 1.61}, "binding per atom, against free atoms": {"r²SCAN+rVV10": 1.59, "PBEsol": 1.86, "rev-vdW-DF2": 1.56, "HSE06+D3(BJ)": 1.26}, "binding against two clusters, of 2 and 2 atoms": {"r²SCAN+rVV10": 2.35, "PBEsol": 2.68, "rev-vdW-DF2": 2.1, "HSE06+D3(BJ)": 1.62}}, "agreement_on_the_sign": {"heaped less flat, for the whole cluster (positive if flat is lower)": "all 4 methods agree", "binding per atom, against lone adatoms": "all 4 methods agree"}, "changes_of_form": ["The methods' values for the heaped cluster are of unlike magnetic states, whose atoms' moments sum to 17.8 μB in r²SCAN+rVV10, 17.6 μB in PBEsol, 17.6 μB in rev-vdW-DF2 and 10.0 μB in HSE06+D3(BJ)."], "structures_in_r²SCAN+rVV10": {"surface_cell_ang": [[11.56, 0.0], [-1.57, 11.45]], "flat": {"shape": "three-dimensional", "raised_atoms": 0, "distances_between_neighbours_ang": [2.55, 2.57, 2.69, 2.72, 2.84], "each_atom's_nearest_in_the_slab_ang": ["H 3.10, H 3.30", "N 2.23, N 2.26", "H 2.79, H 2.99", "N 2.24, N 2.26"], "heights_over_the_clean_slab's_highest_atom_but_H_ang": [1.63, 0.74, 1.27, 0.76], "largest_move_of_a_slab_atom_but_H_ang": 0.26, "bader_charge_e": 0.21, "atoms'_Hirshfeld_moments_muB": [5.3, -4.3, -4.7, -4.2], "moment_of_the_cell_muB": -8.0, "highest_filled_and_lowest_empty_level_on_the_mesh_from_the_vacuum_eV": [-2.92, -2.42], "binding_within_the_cluster_lifted_off_and_frozen_eV": 3.34, "binding_of_that_frozen_cluster_to_the_slab_eV": 2.68, "distance_to_its_periodic_image_ang": 8.9, "atoms_from_its_middle_ang": ["Mn -0.88 0.77 0.53", "Mn 1.28 1.79 -0.36", "Mn 1.10 -0.99 0.17", "Mn -1.50 -1.57 -0.34"], "nearest_slab_atoms_ang": ["N 1.38 3.89 -1.08", "N -1.53 -3.69 -1.07", "N 3.41 2.01 -1.09", "N -3.62 -1.85 -1.08", "H 3.83 1.15 -0.74", "H 0.53 4.34 -0.74", "H -0.71 -4.14 -0.68", "H 2.16 4.39 -0.65", "H -3.98 -2.74 -0.76", "H 3.88 2.77 -0.60", "H 1.83 -1.84 -2.38", "H -4.26 -1.15 -0.71", "H -2.33 -4.24 -0.77", "H -0.17 -0.07 -2.36", "N -1.94 -2.05 -3.29", "Si -1.38 -3.61 -2.83", "Si -3.57 -1.70 -2.84", "H -2.13 1.64 -2.41", "Si 1.43 4.04 -2.84"]}, "heaped": {"shape": "three-dimensional", "raised_atoms": 2, "distances_between_neighbours_ang": [2.63, 2.63, 2.65, 2.65, 2.71, 2.72], "each_atom's_nearest_in_the_slab_ang": ["H 3.51", "N 2.16", "N 2.20", "H 3.61"], "heights_over_the_clean_slab's_highest_atom_but_H_ang": [2.23, 0.5, 0.42, 2.32], "largest_move_of_a_slab_atom_but_H_ang": 0.51, "bader_charge_e": 0.11, "atoms'_Hirshfeld_moments_muB": [4.8, 4.1, 4.2, 4.8], "moment_of_the_cell_muB": 18.0, "highest_filled_and_lowest_empty_level_on_the_mesh_from_the_vacuum_eV": [-3.59, -2.56], "binding_within_the_cluster_lifted_off_and_frozen_eV": 4.23, "binding_of_that_frozen_cluster_to_the_slab_eV": 2.13, "distance_to_its_periodic_image_ang": 9.7, "atoms_from_its_middle_ang": ["Mn 1.05 -0.90 0.86", "Mn -0.92 -1.02 -0.87", "Mn 0.86 1.03 -0.95", "Mn -0.99 0.88 0.95"], "nearest_slab_atoms_ang": ["N -2.32 -2.60 -1.31", "N 2.28 2.68 -1.33", "H -1.28 0.82 -2.64", "H 0.99 -1.17 -2.65", "H 1.86 3.49 -0.88", "H -1.96 -3.47 -0.92", "H 3.15 2.41 -0.87", "H -3.23 -2.36 -0.91", "N 1.46 1.78 -3.80", "H 3.84 0.19 -0.97", "Si -2.45 -2.72 -3.07", "H -0.45 3.93 -0.97", "Si 2.51 2.95 -3.07", "H 0.04 -4.19 -0.78", "H -4.20 -0.48 -0.79", "N 0.98 -1.01 -3.66"]}}, "states_in_HSE06+D3(BJ)": {"flat": {"moment_of_the_cell_muB": -8.0, "highest_filled_and_lowest_empty_level_on_the_mesh_from_the_vacuum_eV": [-2.86, -2.19]}, "heaped": {"moment_of_the_cell_muB": 10.0, "highest_filled_and_lowest_empty_level_on_the_mesh_from_the_vacuum_eV": [-3.49, -2.27]}, "clean slab": {"band_edges_from_the_vacuum_on_a_2x2_mesh_through_Gamma_eV": [-5.44, -0.76]}, "D3's_part_of_heaped_less_flat_which_can_jump_with_coordination_eV": 0.11}, "lone_adatom": {"binding_against_the_free_atom_eV": {"r²SCAN+rVV10": 0.66, "PBEsol": 0.68, "rev-vdW-DF2": 0.61, "HSE06+D3(BJ)": 0.62}, "in_r²SCAN+rVV10": {"each_atom's_nearest_in_the_slab_ang": ["N 2.23, H 2.54"], "heights_over_the_clean_slab's_highest_atom_but_H_ang": [0.76], "largest_move_of_a_slab_atom_but_H_ang": 0.13, "bader_charge_e": 0.08, "atoms'_Hirshfeld_moments_muB": [4.9], "moment_of_the_cell_muB": 5.0, "highest_filled_and_lowest_empty_level_on_the_mesh_from_the_vacuum_eV": [-3.31, -1.7]}}, "free_atom's_unpaired_electrons": {"r²SCAN+rVV10": 5.0, "PBEsol": 5.0, "rev-vdW-DF2": 5.0, "HSE06+D3(BJ)": 5.0}, "clean_slab_in_r²SCAN+rVV10": {"band_edges_from_the_vacuum_on_a_2x2_mesh_through_Gamma_eV": [-4.8, -0.71]}, "other_runs": "Those of the lone adatom, the clean slab and the other references are in this pair's record of two atoms, and each smaller cluster's in its own.", "notes_on_the_results": {"doubts": ["Under the flat cluster of 3, a slab atom over 4.5 Å away moved by 1.2 Å, so its energy may include a change of the surface itself.", "Under the heaped cluster of 3, a slab atom over 4.5 Å away moved by 1.1 Å, so its energy may include a change of the surface itself.", "Under the heaped cluster, a slab atom over 4.5 Å away moved by 1.2 Å, so its energy may include a change of the surface itself.", "The program questioned the state or energy of the lone adatom in HSE06+D3(BJ) (dispersion_reference_change)."]}, "run_times": ["relaxations with a learned potential, and not DFT, 5 runs (124 atoms): 1 to 34 s each on one shared H100.", "search for a cluster's structures on the learned potential PET-MAD-S v1.6.0 (124 atoms): 1,209 s on 8 vCPUs (AMD EPYC).", "search for a cluster's structures on the learned potential PET-OMat-S v1.0.0 (124 atoms): 857 s on 8 vCPUs (AMD EPYC).", "r²SCAN+rVV10 points of a first look at a cluster, in the DFT code, 11 runs (124 atoms): 14 to 27 s each on one H100.", "r²SCAN+rVV10 points of a first look at a cluster (first steps chosen on PET-MAD-S v1.6.0, corrected to them), in the DFT code, 5 runs (124 atoms): 24 to 30 s each on one H100.", "r²SCAN+rVV10 points of a first look at a cluster (first steps chosen on PET-OMat-S v1.0.0, corrected to them), in the DFT code, 3 runs (124 atoms): 23 to 26 s each on one H100.", "r²SCAN+rVV10 points that relax a cluster (first steps chosen on PET-OMat-S v1.0.0, corrected to them), in the DFT code, 2 runs (124 atoms): 31 to 47 s each on one H100.", "r²SCAN+rVV10 points that relax a cluster, in the DFT code, 3 runs (124 atoms): 17 to 26 s each on one H100.", "r²SCAN+rVV10 points that relax a cluster, with the search for lower states (first steps chosen on PET-OMat-S v1.0.0, corrected to them), in the DFT code (124 atoms): 53 s on one H100.", "r²SCAN+rVV10 points that relax a cluster, with the search for lower states, in the DFT code, 2 runs (124 atoms): 34 to 41 s each on one H100.", "PBEsol points that relax a cluster, with the search for lower states (first steps chosen on PET-OMat-S v1.0.0, corrected to them), in the DFT code (124 atoms): 53 s on one H100.", "rev-vdW-DF2 points that relax a cluster, with the search for lower states (first steps chosen on PET-OMat-S v1.0.0, corrected to them), in the DFT code (124 atoms): 53 s on one H100.", "HSE06+D3(BJ) single point of a cluster on its slab, with the search for lower states, in the DFT code, 2 runs (124 atoms): 143 to 154 s each on one H100.", "r²SCAN+rVV10 single points of a cluster lifted off its slab, with the search for lower states, in the DFT code, 2 runs (4 atoms): 10 to 13 s each on one H100.", "PBEsol points that relax a cluster, with the search for lower states, in the DFT code (124 atoms): 35 s on one H100.", "rev-vdW-DF2 points that relax a cluster, with the search for lower states, in the DFT code (124 atoms): 34 s on one H100."]}